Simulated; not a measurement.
{"series": "Adsorption of water and the alcohols, ROH, on hydroxylated monoclinic HfO₂(-111), with 2.3 terminal OH, 2.3 bridging OH and 2.3 H₂O per nm², beyond DFT", "what_changes": "the group R", "about": "These values are gathered from the members' own records, and the series may have further members that aren't given here. A pair of members is compared in the methods that have both. The methods disagree on it if two put it in opposite orders, each by more than any stated margin, and it's otherwise too close to tell if one is within that margin. Signs are counted likewise. A percentage is null where the mean size is within the margin. Agreement between methods doesn't show that they're right.", "quantities": [{"quantity": "adsorption energy, in eV", "methods_and_checks": ["Plane-wave PAW DFT, with one adsorbate in a periodic slab's cell. A learned potential proposed the poses, r²SCAN+rVV10 relaxed the best, and the other functionals took its lowest structure, which they relaxed again on metals and left as it was elsewhere, so another form may be lower in them. Each value is for the lowest structure found in which the adsorbate stays whole, counted from the clean slab and the free adsorbate, and is negative for binding. A member that reacted in every start, or in effect in its lowest structure, is missing. Reactions weren't searched for and no barrier was calculated, so a member with no remark on a lower product may be only metastable too. Members can also differ in their cell, as each one's coverage shows, and unlike surfaces in their slab's thickness and in how fully they're ended. The methods beyond DFT are single points on r²SCAN+rVV10's structures. The RPA takes the whole slab and PBEsol's orbitals, and rSE adds renormalised single excitations. A CCSD(T)-corrected value is RPA+rSE's on the slab, or failing that r²SCAN+rVV10's, plus CCSD(T)'s difference from it on a capped cluster."], "members": [{"member": "H2O", "note": "0.8 per nm²; O bonded to the surface's Hf at 2.28 Å, hydrogen-bonded; in r²SCAN+rVV10 its class is unchecked against measurements; in RPA+rSE its class is unchecked against measurements", "RPA+rSE": -1.01, "RPA": -0.89, "r²SCAN+rVV10": -1.1, "rev-vdW-DF2": -0.92, "RPBE-D3": -0.77, "HSE06-D3": -1.01, "ωB97M-V": -1.03}, {"member": "EtOH", "note": "0.8 per nm²; O bonded to the surface's Hf at 2.30 Å; in r²SCAN+rVV10 its class is unchecked against measurements; in RPA+rSE its class is unchecked against measurements", "RPA+rSE": -1.22, "RPA": -1.08, "r²SCAN+rVV10": -1.26, "rev-vdW-DF2": -1.08, "RPBE-D3": -0.96, "HSE06-D3": -1.19, "ωB97M-V": -1.25}], "agreement": {"margin": 0.05, "all methods": {"on_each_member's_sign": {"agree": 2, "disagree": 0}, "on_each_pair's_order": {"agree": 1, "disagree": 0}}, "RPA against RPA+rSE": {"on_each_member's_sign": {"agree": 2, "disagree": 0}, "on_each_pair's_order": {"agree": 1, "disagree": 0}, "mean_difference": 0.13, "mean_absolute_difference_as_percent_of_the_mean_size": 11.7, "mean_absolute_difference_in_changes_between_members_as_percent_of_their_mean_size": 9.5}, "r²SCAN+rVV10 against RPA+rSE": {"on_each_member's_sign": {"agree": 2, "disagree": 0}, "on_each_pair's_order": {"agree": 1, "disagree": 0}, "mean_difference": -0.065, "mean_absolute_difference_as_percent_of_the_mean_size": 5.8, "mean_absolute_difference_in_changes_between_members_as_percent_of_their_mean_size": 23.8}, "rev-vdW-DF2 against RPA+rSE": {"on_each_member's_sign": {"agree": 2, "disagree": 0}, "on_each_pair's_order": {"agree": 1, "disagree": 0}, "mean_difference": 0.115, "mean_absolute_difference_as_percent_of_the_mean_size": 10.3, "mean_absolute_difference_in_changes_between_members_as_percent_of_their_mean_size": 23.8}, "RPBE-D3 against RPA+rSE": {"on_each_member's_sign": {"agree": 2, "disagree": 0}, "on_each_pair's_order": {"agree": 1, "disagree": 0}, "mean_difference": 0.25, "mean_absolute_difference_as_percent_of_the_mean_size": 22.4, "mean_absolute_difference_in_changes_between_members_as_percent_of_their_mean_size": 9.5}, "HSE06-D3 against RPA+rSE": {"on_each_member's_sign": {"agree": 2, "disagree": 0}, "on_each_pair's_order": {"agree": 1, "disagree": 0}, "mean_difference": 0.015, "mean_absolute_difference_as_percent_of_the_mean_size": 1.3, "mean_absolute_difference_in_changes_between_members_as_percent_of_their_mean_size": 14.3}, "ωB97M-V against RPA+rSE": {"on_each_member's_sign": {"agree": 2, "disagree": 0}, "on_each_pair's_order": {"agree": 1, "disagree": 0}, "mean_difference": -0.025, "mean_absolute_difference_as_percent_of_the_mean_size": 2.2, "mean_absolute_difference_in_changes_between_members_as_percent_of_their_mean_size": 4.8}}}]}